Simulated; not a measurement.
{"title": "Diffusion of Ru through NbO-type WN, as an interstitial", "series": ["Guests in NbO-type WN, between the sites", "Ru in conducting nitrides, between the sites"], "method": "Plane-wave PAW DFT in our DFT code, in a neutral periodic cell of the ideal crystal, of fixed size, at 0 K, with no zero-point energy or spin–orbit coupling. The learned potentials PET-MAD-S 1.6 and PET-OMat-S 1.0 proposed starting structures, and give none of the values. r²SCAN relaxed them with quicker settings: a 2×2×2 k-mesh, a smearing of 0.2 eV, coarser grids, larger cores for a host's late metals, and plane waves that fade out around 390 eV. r²SCAN's energies are single points at those structures, on a 6×6×6 mesh (interpolated from a coarser one) with that cutoff at 510 eV and a search for lower electronic and magnetic states, and are extrapolated from a smearing of 0.1 eV to none. PBEsol, RPBE and optB86b-vdW gave single points on the coarse mesh, with spin only where r²SCAN has moments and with those structures stretched to each one's own lattice, and take r²SCAN's correction for the mesh. ", "search": "As the barrier was high, each potential led a search of its own. In the one that is kept, the potential found 28 forms and tried 145 paths between them. Over both, r²SCAN made 50 relaxations, screened the saddles that could matter by single points, and made 29 climbing-image elastic bands, from bent starts. No saddle's vibrations were calculated. The search lets the guest push out a host atom that stays near, but adds no other defect to the ideal crystal. This is diffusion through the perfect lattice, while in a real film grain boundaries are often much faster.", "definitions": "The migration barrier is the highest saddle of the lowest path found on which the guest can travel without end, over the defect's lowest form. The highest saddle over the guest's own element is the solution energy plus the barrier. The guest comes from hexagonal close-packed Ru. A relaxation volume is by how much the defect would swell a free crystal, and directions are on the conventional cell's three axes.", "known_errors": "Interstitials' barriers in compounds haven't been checked against measurements. In tests, a final mesh 1.6 times as dense moved 9 barriers by 0.01 eV on average (0.4% of their size, and 0.03 eV at most), and 21 vacancies' formation energies by 0.03 eV on average (1.4% of their size, and 0.13 eV at most). Cells of twice the size moved 14 barriers by 0.09 eV on average (3.0% of their size, and 0.39 eV at most), and 12 vacancies' formation energies by 0.07 eV on average (2.3% of their size, and 0.29 eV at most). VASP in our DFT code's place moved 7 barriers by 0.01 eV on average (0.3% of their size, and 0.02 eV at most), and 4 vacancies' formation energies by 0.01 eV on average (0.3% of their size, and 0.02 eV at most). The search can miss a lower path or form. Of 53 routes that a test searched again, twice as hard and with other potentials, 4 ended with a saddle or a resting form over 0.1 eV lower, and 2 with one that much higher, by up to 23% of the barrier. ", "host": {"name": "NbO-type WN", "structure": "NbO type, which is rock salt with ordered vacancies on a quarter of both sites", "space_group": "Pm-3m (221)", "r²SCAN lattice constants, Å": [4.101, 4.101, 4.101], "r²SCAN bulk modulus, GPa": 371, "supercell": "96 sites, at least 11.6 Å from their images", "formation energy, eV per atom": {"r²SCAN": -0.48, "PBEsol": -0.55, "RPBE": -0.24, "optB86b-vdW": -0.54}, "r²SCAN mean Bader charges, e": {"W": 1.51, "N": -1.51}, "r²SCAN chemical potentials, in eV from the pure elements'": {"W-rich": {"W": 0.0, "N": -0.96}, "N-rich": {"W": -0.96, "N": 0.0}}}, "values": {"migration barrier, eV": {"r²SCAN": 5.01, "PBEsol": 5.07, "RPBE": 4.79, "optB86b-vdW": 4.85}, "solution energy, eV": {"r²SCAN": 1.71, "PBEsol": 1.66, "RPBE": 1.94, "optB86b-vdW": 1.7}, "highest saddle over the guest's own element, eV": {"r²SCAN": 6.71, "PBEsol": 6.72, "RPBE": 6.73, "optB86b-vdW": 6.55}, "directions": "That barrier is for travel in all three dimensions.", "agreement": "r²SCAN, PBEsol, RPBE and optB86b-vdW put the migration barrier from 4.79 to 5.07 eV, a spread of 6% of r²SCAN's value."}, "rates": {"about": "Each is log₁₀ of a rate in s⁻¹, as ν exp(−E/kT) with that functional's energy. ν is 6.3 THz, the frequency in a sine-shaped well of the limiting hop's r²SCAN height, length and mass. That leaves out the entropy and the number of equivalent hops, which can add two or more decades, and an error of 0.1 eV is 0.75 decades at 400 °C.", "one interstitial's passages over the highest saddle": {"100 °C": {"r²SCAN": -54.8, "PBEsol": -55.6, "RPBE": -51.9, "optB86b-vdW": -52.7}, "400 °C": {"r²SCAN": -24.7, "PBEsol": -25.1, "RPBE": -23.1, "optB86b-vdW": -23.5}, "800 °C": {"r²SCAN": -10.7, "PBEsol": -11.0, "RPBE": -9.7, "optB86b-vdW": -10.0}}}, "the lowest form, in r²SCAN": {"form": "The guest lies off the sites, 1.95 Å from the nearest.", "guest's nearest atoms' distances, Å": {"N": [2.09, 2.1, 2.1, 2.1, 2.11, 2.12]}, "guest's Bader charge, e": 0.93, "guest's Bader volume, Å³": 10.6, "guest's moment, μB": 0.0, "relaxation volume, Å³": 8.6, "atoms around the guest (x y z from it, Å)": "N 0.12 2.09 -0.09; N 0.12 -0.05 2.09; N -2.09 -0.05 -0.08; N 0.11 -2.10 -0.08; N 0.11 -0.04 -2.11; N 2.12 -0.04 -0.07; W 0.10 2.00 2.01; W -1.97 2.04 -0.07; W -2.02 -0.04 2.01; W 0.10 -2.09 2.02; W -1.95 -0.04 -2.17; W -1.99 -2.13 -0.07; W 2.22 2.07 -0.07; W 2.26 -0.04 2.03; W 0.10 2.11 -2.19; W 2.17 -0.04 -2.18; W 2.22 -2.15 -0.07; W 0.10 -2.19 -2.19"}, "the highest saddle, in r²SCAN": {"on a hop in which": "an atom of W moves 1.58 Å", "guest's nearest atoms' distances, Å": {"N": [2.08, 2.09, 2.11, 2.11, 2.21], "W": [2.69]}, "guest's Bader charge, e": 0.54, "guest's Bader volume, Å³": 11.7, "guest's moment, μB": 0.0, "relaxation volume, Å³": 12.3, "atoms around the guest (x y z from it, Å)": "N -2.07 -0.02 -0.21; N -0.02 2.08 -0.23; N -0.03 -2.09 -0.25; N 2.10 -0.02 -0.23; N 0.00 -0.02 -2.21; W 1.03 -0.07 2.48; W -1.99 -0.02 1.87; W -0.22 2.10 1.82; W -0.11 -2.20 1.77; W 2.08 1.96 -0.33; W 2.07 -2.00 -0.14; W -2.11 2.10 -0.19; W -2.13 -2.14 -0.20; W 0.00 2.06 -2.32; W -0.02 -2.08 -2.33; W -2.13 -0.02 -2.31; W 2.14 0.00 -2.34; N 1.99 1.92 1.87"}, "path": {"about": "Energies here are r²SCAN's with the quicker settings, over form A, which is the lowest with the final ones. These hops can be repeated without end, and each round advances the guest by 5.02 Å along [1 -1 2] on average.", "forms": {"A": {"energy, eV": 0.0, "form": "The guest lies off the sites, 1.95 Å from the nearest."}, "B": {"energy, eV": 1.43, "form": "The guest lies off the sites, 1.76 Å from the nearest. Empty or shared site: N (1.8 Å from the guest). An atom of N (3.4 Å from the guest) lies off the sites, 2.2 Å from an atom of W."}, "C": {"energy, eV": 4.99, "form": "The guest lies off the sites, 1.81 Å from the nearest. Empty or shared sites: N (1.8 Å from the guest), W (2.7 Å from the guest). An atom of W (2.7 Å from the guest) lies off the sites, 1.97 Å from an atom of N. An atom of N (3.3 Å from the guest) lies off the sites, 2.19 Å from an atom of W."}, "D": {"energy, eV": 2.55, "form": "The guest lies off the sites, 1.79 Å from the nearest. Empty or shared sites: N (1.8 Å from the guest), W (2.7 Å from the guest). An atom of N (3.4 Å from the guest) lies off the sites, 2.09 Å from an atom of W. An atom of W (3.5 Å from the guest) lies off the sites, 2.07 Å from an atom of N."}, "E": {"energy, eV": 1.65, "form": "The guest is on a site of W, 0.2 Å from its centre. Empty or shared site: N (2.0 Å from the guest). An atom of N (2.3 Å from the guest) lies off the sites, 2.15 Å from an atom of W. An atom of W (2.7 Å from the guest) lies off the sites, 2.1 Å from an atom of N."}, "F": {"energy, eV": 3.8, "form": "The guest is on a site of W, 0.38 Å from its centre. Empty or shared site: N (2.2 Å from the guest). An atom of N lies off the sites, 1.85 Å from the guest. An atom of W (2.7 Å from the guest) lies off the sites, 2.04 Å from an atom of N."}, "G": {"energy, eV": 0.76, "form": "The guest is on a site of W, 0.08 Å from its centre. An atom of W (3.2 Å from the guest) lies off the sites, 2.12 Å from an atom of N."}}, "hops": [{"from": "A", "to": "B", "in which": "an atom of N moves 2.89 Å", "top, eV": 4.21}, {"from": "B", "to": "C", "in which": "an atom of W moves 1.58 Å", "top, eV": 5.21}, {"from": "C", "to": "D", "in which": "an atom of W moves 1.11 Å", "top, eV": 5.0}, {"from": "D", "to": "E", "in which": "the guest moves 2.63 Å", "top, eV": 3.95}, {"from": "E", "to": "F", "in which": "an atom of N moves 1.32 Å", "top, eV": 3.86}, {"from": "F", "to": "G", "in which": "an atom of N moves 1.71 Å", "top, eV": 3.97}, {"from": "G", "to": "F", "in which": "an atom of N moves 1.71 Å", "top, eV": 3.97}, {"from": "F", "to": "E", "in which": "an atom of N moves 1.32 Å", "top, eV": 3.86}, {"from": "E", "to": "D", "in which": "the guest moves 2.63 Å", "top, eV": 3.95}, {"from": "D", "to": "C", "in which": "an atom of W moves 1.11 Å", "top, eV": 5.0}, {"from": "C", "to": "B", "in which": "an atom of W moves 1.58 Å", "top, eV": 5.21}, {"from": "B", "to": "A", "in which": "an atom of N moves 2.89 Å", "top, eV": 4.21}]}, "run_times": ["r²SCAN relaxation of the perfect supercell, in our DFT code (96 atoms): 46 s on 16 vCPUs (AMD EPYC).", "r²SCAN single points at the full cutoff, on the fine mesh with a search for lower electronic states, and on the coarse mesh, in our DFT code, 4 runs (96 to 97 atoms): 579 to 1,751 s each on 16 vCPUs (AMD EPYC, Intel Xeon).", "single points in PBEsol, RPBE, optB86b-vdW, in our DFT code, 2 runs (96 to 97 atoms): 85 to 1,620 s each on 8 vCPUs (AMD EPYC).", "relaxations of a reference crystal or molecule in each functional, in our DFT code, 8 runs (1 to 6 atoms): 8 to 17 s each on 8 vCPUs (AMD EPYC).", "a search for forms and paths with the learned potential PET-OMat-S 1.0, which only proposes structures (97 atoms): 2,130 s on 8 vCPUs (AMD EPYC).", "a stretch of the search for the lowest path, which is many r²SCAN relaxations and elastic bands, in our DFT code, 14 runs (97 atoms): 8 to 4,262 s each on 16 vCPUs (AMD EPYC, Intel Xeon, Intel Xeon 6975P-C).", "a search for forms and paths with the learned potential PET-MAD-S 1.6, which only proposes structures (97 atoms): 9,682 s on 8 vCPUs (AMD EPYC).", "single points in HSE06, in our DFT code (97 atoms): 2,573 s on 32 vCPUs (AMD EPYC)."]}